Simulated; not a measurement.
{"series": "Pairs of O on a site of F with a defect between the sites in fluorite-type CaF2, at the charge 0", "what_changes": "the partner", "about": "These values are gathered from the members' own records, and the series may have further members that aren't given here. A pair of members is compared in the methods that have both. The methods disagree on it if two put it in opposite orders, each by more than any stated margin, and it's otherwise too close to tell if one is within that margin. Signs are counted likewise. A percentage is null where the mean size is within the margin. Agreement between methods doesn't show that they're right.", "quantities": [{"quantity": "the relaxation volume, in Å³", "methods_and_checks": ["Plane-wave PAW DFT, from supercells' stresses, with each method on its own lattice. Against measurements, and as a share of their mean size, HSE06 missed the volumes of 12 dopants in Si, Ge, GaAs and diamond by 20% on average, the pressure shifts of 16 levels in Si, Ge, GaAs and InP by 19%, and the traceless dipoles of 6 defects in Si and diamond by 26%, with every clear sign right. Most of those levels' shifts are largely the band's own. No other host was checked, and so no oxide or nitride."], "members": [{"member": "an interstitial F", "HSE06": 9.5, "DD-r²SCAN": 8.3, "r²SCAN": 8.7}, {"member": "an interstitial H", "HSE06": 4.3, "DD-r²SCAN": 4.1, "r²SCAN": 4.2}], "agreement": {"margin": 0.7, "all methods": {"on_each_member's_sign": {"agree": 2, "disagree": 0}, "on_each_pair's_order": {"agree": 1, "disagree": 0}}, "DD-r²SCAN against HSE06": {"on_each_member's_sign": {"agree": 2, "disagree": 0}, "on_each_pair's_order": {"agree": 1, "disagree": 0}, "mean_difference": -0.7, "mean_absolute_difference_as_percent_of_the_mean_size": 10.1, "mean_absolute_difference_in_changes_between_members_as_percent_of_their_mean_size": 19.2}, "r²SCAN against HSE06": {"on_each_member's_sign": {"agree": 2, "disagree": 0}, "on_each_pair's_order": {"agree": 1, "disagree": 0}, "mean_difference": -0.45, "mean_absolute_difference_as_percent_of_the_mean_size": 6.5, "mean_absolute_difference_in_changes_between_members_as_percent_of_their_mean_size": 13.5}}}]}